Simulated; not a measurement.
{"title": "Ordered monolayers of R–COOH (R = benzyl) on bare α-Al₂O₃(0001)", "method": "Plane-wave PAW DFT in VASP 6.6.1, at 0 K with no vibrations. rev-vdW-DF2 relaxed the structures, and r²SCAN+rVV10, optB88-vdW and BEEF-vdW are single points on those. The three vdW-DFs use VASP's recommended PAW datasets at 500 eV, and r²SCAN+rVV10 harder ones at 600 eV. The single points have real-space projectors, a dipole correction and on a metal a finer mesh of k-points than the relaxations. Smearing is Gaussian, of 0.15 eV on a metal and otherwise 0.03, and energies are extrapolated to none. At each density, rigid molecules with extended chains were packed from random starts, the learned potential PET-MAD-S with D3 relaxed and varied the best of those, and DFT relaxed the lowest few. The free molecule is the lowest of up to four conformers, with its chain extended. A second search on the potential began from the lowest arrangements of the heads and their protons that it had found with ethyl tails.", "known_errors": "This kind of calculation missed our marks against measured monolayers, each of which was compared at its measured density, or else at the one with the lowest energy per molecule. For 33 layers the change of work function was off by 0.5 to 0.6 eV (69 to 87%, by the functional), mostly too negative, which is about as poor as guessing one value. Only 8 of those were measured from a clean face, and there rev-vdW-DF2 was off by 0.4 eV (56%). The tilts of 22 were off by 23° (109%), mostly too large. The thicknesses of 13 were off by 18%, and the densities of 18 by 19%, both mostly too small. The energies are unchecked. A second, harder search of 55 random layers found a packing over 0.1 eV lower for 3 of them, by up to 0.3 eV (16%). It moved their changes of work function, which depend strongly on the packing, by about 0.14 eV (12%) on average, and by up to 1.6 eV. Finer k-points moved 16 layers' energies by at most 0.02 eV (0.3% on average). The layer is a perfect crystal with at most three molecules in its cell, on a flat face. So small a cell can space the heads unevenly, which overstates a layer's crowding. A real layer has disordered chains, domains and pinholes, and may rebuild the face, as thiolates do on Cu, Ag and Au by binding adatoms. The search started from the stated form of the head, with acidic protons free to move, so another form may be lower. No barrier to forming the layer, or to its falling apart, was calculated. The energies leave out the entropy that a gas loses on binding, and any solvent, so they don't by themselves say which density forms. ", "face": {"name": "bare α-Al₂O₃(0001)", "made": "The slab was cut from the bulk crystal, with 4 Al–O₃–Al layers, of which the lowest is held. Its back is bare and relaxed. It keeps the lattice constants of r²SCAN+rVV10, and was relaxed again in each layer's own cell."}, "molecule": {"formula": "C₈H₈O₂", "smiles": "OC(=O)Cc1ccccc1", "R": "benzyl"}, "equation": "R–COOH → RCOO* + H*", "notation": "* marks what is on the face, and a negative energy is downhill from the clean face and the gas. The H* is on one of the face's anions. A tilt is from the face's normal, and the thickness runs from the clean face's highest atom to each molecule's highest, both other than H, and is averaged over the cell's molecules. The change of work function is that of the vacuum level over the face, against that under the slab. It leaves out band bending.", "layers": [{"molecules_per_nm²": 5.11, "area_per_molecule_Å²": 19.6, "molecules_in_the_cell": 2, "k_points": "2×4", "energy_of_the_equation_per_molecule_eV": {"rev-vdW-DF2": -2.6, "r²SCAN+rVV10": -2.79, "optB88-vdW": -2.92, "BEEF-vdW": -2.13}, "energy_per_area_in_rev-vdW-DF2_eV_per_nm²": -13.3, "change_of_work_function_eV": {"rev-vdW-DF2": -0.81, "r²SCAN+rVV10": -0.78, "optB88-vdW": -0.82, "BEEF-vdW": -0.76}, "tilt_of_each_tail_degrees": [25, 20], "thickness_Å": 7.8, "each_molecule's_bonds_to_the_face_Å": ["O–Al 1.83, O–Al 1.91", "O–Al 1.89, O–Al 2.05"], "packings_relaxed_with_the_potential": 476, "DFT's_other_packings_above_it_eV_per_molecule": [0.14, 0.16], "notes_on_the_results": {"doubts": ["One of the face's Al has moved by 1.9 Å under the layer, and the values include that change of the face."]}}, {"molecules_per_nm²": 3.41, "area_per_molecule_Å²": 29.3, "molecules_in_the_cell": 2, "k_points": "2×4", "energy_of_the_equation_per_molecule_eV": {"rev-vdW-DF2": -2.7, "r²SCAN+rVV10": -2.89, "optB88-vdW": -3.0, "BEEF-vdW": -2.3}, "energy_per_area_in_rev-vdW-DF2_eV_per_nm²": -9.2, "change_of_work_function_eV": {"rev-vdW-DF2": -1.2, "r²SCAN+rVV10": -1.18, "optB88-vdW": -1.21, "BEEF-vdW": -1.13}, "tilt_of_each_tail_degrees": [50, 100], "thickness_Å": 5.8, "each_molecule's_bonds_to_the_face_Å": ["O–Al 1.80", "O–Al 1.86"], "packings_relaxed_with_the_potential": 460, "DFT's_other_packings_above_it_eV_per_molecule": [0.05, 0.07]}, {"molecules_per_nm²": 2.56, "area_per_molecule_Å²": 39.1, "molecules_in_the_cell": 1, "k_points": "2×4", "energy_of_the_equation_per_molecule_eV": {"rev-vdW-DF2": -2.86, "r²SCAN+rVV10": -3.11, "optB88-vdW": -3.17, "BEEF-vdW": -2.32}, "energy_per_area_in_rev-vdW-DF2_eV_per_nm²": -7.3, "change_of_work_function_eV": {"rev-vdW-DF2": -1.44, "r²SCAN+rVV10": -1.42, "optB88-vdW": -1.44, "BEEF-vdW": -1.39}, "tilt_of_each_tail_degrees": [104], "thickness_Å": 4.3, "each_molecule's_bonds_to_the_face_Å": ["O–Al 1.83, C–Al 2.37"], "packings_relaxed_with_the_potential": 228, "DFT's_other_packings_above_it_eV_per_molecule": [0.01, 0.1, 0.16]}], "between_the_densities": {"molecules_per_nm²_with_the_lowest_energy_per_molecule": {"rev-vdW-DF2": 2.56, "r²SCAN+rVV10": 2.56, "optB88-vdW": 2.56, "BEEF-vdW": 2.56}, "one_density_is_within_0.05_eV_of_the_lowest_in_every_method": true, "energy_of_each_added_molecule_eV": {"from 2.56 to 3.41 per nm²": {"rev-vdW-DF2": -2.2, "r²SCAN+rVV10": -2.2, "optB88-vdW": -2.5, "BEEF-vdW": -2.3}, "from 3.41 to 5.11 per nm²": {"rev-vdW-DF2": -2.4, "r²SCAN+rVV10": -2.6, "optB88-vdW": -2.7, "BEEF-vdW": -1.8}}, "note": "An added molecule's energy is a small difference between two layers, which magnifies their errors several times."}, "structure_of_one_layer": {"molecules_per_nm²": 5.11, "cell_Å": [[2.695, 7.779, 0.0], [-4.491, 1.556, 0.0], [0.0, 0.0, 36.0]], "atoms_Å": ["Al -4.49 1.56 1.00 held", "O -1.57 0.59 1.14 held", "O -0.62 3.01 1.14 held", "O -3.19 2.62 1.14 held", "Al -3.59 4.15 2.00 held", "Al -1.80 2.08 2.30", "O 0.62 4.05 3.30", "O -0.22 1.62 3.30", "O -2.19 3.66 3.29", "Al -0.01 0.01 4.19", "Al 0.90 2.58 4.62", "O -0.61 3.22 5.51", "O -3.36 2.52 5.51", "O 1.34 8.26 5.53", "Al -1.78 2.10 6.47", "Al 0.11 -0.03 6.80", "O -2.03 3.61 7.68", "O -2.85 1.13 7.68", "O -0.37 1.50 7.76", "Al 0.93 2.65 8.24", "Al -0.90 4.67 1.00 held", "O -2.47 5.26 1.14 held", "O -1.52 7.68 1.14 held", "O 0.40 5.74 1.14 held", "Al 0.00 7.26 2.00 held", "Al -2.69 6.74 2.30", "O -0.28 8.71 3.31", "O -1.11 6.30 3.30", "O 1.40 6.78 3.30", "Al -0.90 4.67 4.18", "Al 0.02 7.28 4.65", "O -1.53 7.89 5.52", "O 0.22 5.65 5.50", "O -2.27 5.14 5.45", "Al 1.78 5.12 6.35", "Al -0.88 4.70 6.82", "O 1.52 6.84 7.88", "O 0.67 4.27 7.61", "O -1.35 6.29 7.63", "Al 1.06 8.46 8.95", "O 0.59 2.90 10.02", "C -0.58 2.87 10.57", "O -1.53 2.13 10.19", "C -0.83 3.79 11.73", "C -0.47 3.20 13.08", "C 0.28 2.03 13.24", "C 0.64 1.59 14.52", "C 0.26 2.31 15.65", "C -0.51 3.47 15.50", "C -0.86 3.91 14.23", "H -1.91 4.04 11.72", "H -0.26 4.72 11.57", "H 0.58 1.44 12.36", "H 1.22 0.68 14.62", "H 0.55 1.96 16.64", "H -0.83 4.04 16.37", "H -1.45 4.82 14.11", "O -0.21 7.71 10.14", "C -1.36 8.18 10.50", "O -1.88 9.24 10.05", "C -2.11 7.36 11.53", "C -1.53 7.42 12.93", "C -2.36 7.05 14.00", "C -1.91 7.06 15.32", "C -0.60 7.44 15.60", "C 0.24 7.82 14.55", "C -0.22 7.82 13.23", "H -2.12 6.31 11.17", "H -3.15 7.72 11.55", "H -3.39 6.75 13.79", "H -2.60 6.76 16.12", "H -0.23 7.45 16.63", "H 1.26 8.14 14.76", "H 0.46 8.14 12.43", "H -0.60 6.93 7.64", "H 1.87 6.12 8.45"]}, "run_times": ["rev-vdW-DF2 relaxation of a molecule in VASP, with the learned potential PET-MAD-S choosing the steps, 2 runs (18 atoms): 328 to 359 s each on 32 vCPUs (AMD EPYC).", "single points of a molecule in VASP, in rev-vdW-DF2, optB88-vdW, BEEF-vdW (18 atoms): 261 s on 32 vCPUs (Intel Xeon).", "single points of a molecule in VASP, in r²SCAN+rVV10 (18 atoms): 386 s on 32 vCPUs (AMD EPYC).", "search over packings with the learned potential PET-MAD-S and D3, 12 runs (62 to 96 atoms): 678 to 1,803 s each on 32 vCPUs (AMD EPYC).", "rev-vdW-DF2 relaxation in VASP, with the learned potential PET-MAD-S choosing the steps, 13 runs (58 to 96 atoms): 509 to 1,305 s each on 32 vCPUs (AMD EPYC, Intel Xeon).", "rev-vdW-DF2 relaxation in VASP, with the learned potential PET-MAD-S choosing the steps, 3 runs (40 atoms): 497 to 3,277 s each on 16 vCPUs (AMD EPYC, Intel Xeon).", "single points in VASP, in rev-vdW-DF2, optB88-vdW, BEEF-vdW, 4 runs (58 to 96 atoms): 541 to 1,127 s each on 32 vCPUs (AMD EPYC).", "single points in VASP, in r²SCAN+rVV10, 5 runs (40 to 96 atoms): 595 to 1,488 s each on 32 vCPUs (AMD EPYC, Intel Xeon).", "single points in VASP, in rev-vdW-DF2, with spin, 3 runs (58 to 96 atoms): 320 to 506 s each on 32 vCPUs (AMD EPYC).", "single points in VASP, in rev-vdW-DF2, optB88-vdW, BEEF-vdW (40 atoms): 741 s on 16 vCPUs (AMD EPYC).", "search over packings with the learned potential PET-MAD-S and D3, 6 runs (51 to 58 atoms): 198 to 514 s each on 16 vCPUs (AMD EPYC, Intel Xeon)."]}